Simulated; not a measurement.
{"property": "how strain changes a point defect's energies", "host": "wurtzite GaN", "formula": "GaN", "defect": "Sc on a site of Ga paired with an interstitial N", "symbol": "Sc_Ga–N_i", "method": "Plane-wave PAW DFT, in a supercell of 300 sites with one k-point at Γ, Gaussian smearing of 0.01 eV and no symmetry, at 0 K and without vibrations, dispersion or spin–orbit coupling. Each charge starts from its own lowest site, structure and spin, which a search of many sites, rebonded shapes and random moves had found in r²SCAN and HSE06, without strain and with an older build. HSE06 relaxed the atoms to 0.005 eV/Å without strain, and to 0.01 at each strain of the series. DD-r²SCAN and r²SCAN each moved the atoms again, without strain. Each method has its own lattice and elastic constants, and its cutoff's middle is 510 eV in HSE06, 570 eV in DD-r²SCAN and 570 eV in r²SCAN. DD-r²SCAN is a dielectric-dependent global hybrid on r²SCAN, whose 18.4% of exact exchange is the inverse of r²SCAN's optical permittivity. G₀W₀ gives only the slope of the host's gap, on r²SCAN's orbitals and lattice and among 6×6×2 k-points, and warned that its gap or screening isn't converged. Each relaxed cell was searched for lower electronic states, with an open shell's net spin held. A strained one starts from the unstrained structure and magnetic order, so another form may come lower under strain. Dipoles come from the stress less the perfect supercell's, averaged over the defect's own symmetry. Charged formation energies have Kumagai and Oba's correction, with r²SCAN's static permittivity and its slope in the strain. Their dipoles take the band edge's own slope, in place of the program's estimated offset.", "known_error": "Against measurements, and as a share of their mean size, HSE06 missed the volumes of 12 dopants in Si, Ge, GaAs and diamond by 20% on average, the pressure shifts of 16 levels in Si, Ge, GaAs and InP by 19%, and the traceless dipoles of 6 defects in Si and diamond by 26%, with every clear sign right. Most of those levels' shifts are largely the band's own. No other host was checked, and so no oxide or nitride.", "definitions": "Strain and stress are positive in tension. The conventional cell's a lies along x and its b in the plane of x and y, and tensors are listed as xx, yy, zz, yz, xz and xy. The elastic dipole is minus the formation energy's slope in the strain, with the atoms' chemical potentials fixed. The relaxation volume is that energy's slope in the pressure, where 1 Å³ is 6.24 meV/GPa. It's the crystal's change of volume at a fixed number of sites. An atom's listed neighbours are only its nearest, and may leave out bonds that are over about a tenth longer. A charged defect's values depend on where its electrons go, and have the Fermi level tied to the valence band's top unless they name the conduction band. Where a strain splits either edge, dipoles and slopes take its mean, while the series takes the highest valence state and the lowest conduction one. Under biaxial strain the crystal is a film on the named plane with a free face, and under uniaxial stress a bar along the named direction with free sides, both by linear elasticity. Slopes are for the printed orientation under each equivalent plane or direction. The series takes at each sign the one that lowers the energy most, as if the defect could turn. Each charge is oriented and turned by itself, so the difference of two charges' printed slopes needn't be a level's. The values hold only for the printed form and its copies under the host's symmetry. Any form on an unlike site or along an unlike bond (basal instead of along c, or the reverse) wasn't strained, though it can lie close in energy and have slopes of the other sign.", "notes": ["By the search it can also take the charge +2, at which it wasn't strained.", "At a biaxial strain of -2% in HSE06, the charge -1 may have changed its form, as an atom moved 0.82 Å and its energy is 71 meV lower than the stresses account for."], "host_crystal": {"space_group": "P6_3mc", "a_b_c_Å": {"HSE06": [3.185, 3.185, 5.178], "DD-r²SCAN": [3.171, 3.171, 5.157], "r²SCAN": [3.184, 3.184, 5.184]}, "volume_per_atom_Å3": {"HSE06": 11.37, "DD-r²SCAN": 11.23, "r²SCAN": 11.38}, "bulk_modulus_GPa": {"HSE06": 199, "DD-r²SCAN": 209, "r²SCAN": 196}, "elastic_constants_in_HSE06_GPa": {"C11": 368, "C12": 134, "C13": 96, "C33": 402, "C44": 101, "C66": 117}, "band_gap_eV": {"HSE06": 3.22, "DD-r²SCAN": 3.81, "r²SCAN": 2.37}, "gap_under_pressure_meV_per_GPa": {"HSE06": 38.6, "DD-r²SCAN": 37.6, "r²SCAN": 35.7, "G₀W₀": 46.2}, "dipole_to_add_per_unit_charge_for_the_conduction_band_in_HSE06_eV": [5.9, 5.9, 11.2, 0.0, 0.0, 0.0]}, "states": [{"charge": 1, "net_spin_μB": 2, "structure_in_HSE06": {"point_group_within_0.04_Å": "m", "in_words": "One Sc has 4 N at 2.03 to 2.13 Å, 2 N at 2.61 to 2.62 Å and 3 Ga at 2.90 Å, and lies 0.49 Å from a site of Ga, which in the perfect crystal has 4 neighbours at a mean 1.95 Å. One N has 1 N at 1.25 Å and 2 Ga at 1.98 Å, and lies 0.57 Å from a site of N, which in the perfect crystal has 4 neighbours at a mean 1.95 Å. One N has 1 N at 1.25 Å, 1 Ga at 1.93 Å and 1 Sc at 2.13 Å, and lies 0.70 Å from a site of N, which in the perfect crystal has 4 neighbours at a mean 1.95 Å. The host's other largest moves are Ga by 0.36 Å. The largest moments, in μB, are 0.76 on N and 0.67 on N.", "nearest_atoms_Å": ["Sc 0.02 -0.01 -1.53", "N -0.50 0.29 1.02", "N 0.49 -0.28 0.52", "Ga 1.88 -1.08 1.60", "Ga -0.09 2.13 1.63", "Ga -1.89 -0.98 1.63", "N 1.76 -1.02 -1.79", "N -0.03 2.01 -1.73", "N -1.76 -0.98 -1.73", "N -0.02 0.01 -4.14", "Ga 1.67 -0.97 -3.72", "Ga -0.03 1.95 -3.68", "Ga -1.70 -0.95 -3.68"]}, "Bader_charges_and_volumes_in_HSE06": "Sc +1.94 e and 8.9 Å³; N -0.72 e and 10.9 Å³; N -0.64 e and 11.0 Å³; the perfect host's Ga +1.69 e and 9.1 Å³; the perfect host's N -1.69 e and 13.7 Å³", "elastic_dipole_eV": {"HSE06": [28.9, 24.4, 11.3, 0.7, -1.3, -3.9], "DD-r²SCAN": [30.2, 25.5, 11.7, 0.7, -1.3, -4.0], "r²SCAN": [29.0, 24.4, 11.0, 0.6, -1.0, -4.0]}, "relaxation_volume_Å3": {"HSE06": 17.3, "DD-r²SCAN": 17.2, "r²SCAN": 17.5}, "relaxation_volume_with_the_Fermi_level_at_the_conduction_band_Å3": {"HSE06": 23.5, "DD-r²SCAN": 23.2, "r²SCAN": 23.2}, "slopes_of_the_formation_energy": {"meV_per_%_of_biaxial_strain": {"(0 0 1)": {"HSE06": -479, "DD-r²SCAN": -501, "r²SCAN": -482}}, "meV_per_%_of_strain_under_uniaxial_stress": {"[1 0 0], [0 1 0]": {"HSE06": -192, "DD-r²SCAN": -199, "r²SCAN": -193}, "[1 1 0]": {"HSE06": -104, "DD-r²SCAN": -107, "r²SCAN": -102}}}}, {"charge": 0, "net_spin_μB": 1, "structure_in_HSE06": {"point_group_within_0.04_Å": "1", "in_words": "One Sc has 5 N at 2.01 to 2.15 Å, and lies 0.23 Å from a site of Ga, which in the perfect crystal has 4 neighbours at a mean 1.95 Å. One N has 1 N at 1.33 Å and 2 Ga at 1.91 to 1.96 Å, and lies 0.65 Å from a site of N, which in the perfect crystal has 4 neighbours at a mean 1.95 Å. One N has 1 N at 1.33 Å, 1 Ga at 1.84 Å and 1 Sc at 2.01 Å, and lies 0.75 Å from a site of N, which in the perfect crystal has 4 neighbours at a mean 1.95 Å. The host's other largest moves are Ga by 0.35 Å. The largest moments, in μB, are 0.52 on N and 0.22 on N.", "nearest_atoms_Å": ["Sc -0.04 -0.02 -1.31", "N -0.60 0.24 0.75", "N 0.64 -0.22 0.57", "Ga 1.85 -1.13 1.61", "Ga -1.82 -0.99 1.56", "Ga -0.13 1.97 1.54", "N -0.04 1.97 -1.80", "N -1.77 -1.06 -1.79", "N 1.71 -1.07 -1.83"]}, "Bader_charges_and_volumes_in_HSE06": "Sc +1.91 e and 8.9 Å³; N -1.02 e and 11.0 Å³; N -0.83 e and 11.1 Å³", "elastic_dipole_eV": {"HSE06": [25.0, 20.0, 14.0, -0.6, 0.4, -4.5], "DD-r²SCAN": [26.2, 20.9, 14.5, -0.6, 0.5, -4.6], "r²SCAN": [25.0, 19.8, 14.0, -0.5, 0.5, -4.6]}, "relaxation_volume_Å3": {"HSE06": 15.8, "DD-r²SCAN": 15.7, "r²SCAN": 16.0}, "slopes_of_the_formation_energy": {"meV_per_%_of_biaxial_strain": {"(0 0 1)": {"HSE06": -382, "DD-r²SCAN": -400, "r²SCAN": -382}}, "meV_per_%_of_strain_under_uniaxial_stress": {"[1 0 0]": {"HSE06": -163, "DD-r²SCAN": -170, "r²SCAN": -163}, "[1 1 0]": {"HSE06": -62, "DD-r²SCAN": -64, "r²SCAN": -59}, "[0 1 0]": {"HSE06": -165, "DD-r²SCAN": -171, "r²SCAN": -165}}}}, {"charge": -1, "net_spin_μB": 0, "structure_in_HSE06": {"point_group_within_0.1_Å": "1", "in_words": "One Sc has 5 N at 1.97 to 2.11 Å, and lies on a site of Ga, which in the perfect crystal has 4 neighbours at a mean 1.95 Å. One N lies between the sites, with 1 N at 1.43 Å, 1 Ga at 1.80 Å and 1 Sc at 1.97 Å. One N has 1 N at 1.43 Å, 2 Ga at 1.86 to 1.88 Å and 1 Sc at 2.10 Å, and lies 0.58 Å from a site of N, which in the perfect crystal has 4 neighbours at a mean 1.95 Å. The host's other largest moves are Ga by 0.37 Å.", "nearest_atoms_Å": ["N -0.47 0.67 0.40", "N 0.50 0.58 -0.65", "Sc -0.02 -1.25 0.24", "Ga -1.93 1.72 0.38", "Ga 1.78 1.63 0.20", "Ga 0.04 0.66 -2.46", "N -1.75 -2.17 -0.46", "N -0.02 -1.27 2.34", "N 1.73 -2.20 -0.46"]}, "Bader_charges_and_volumes_in_HSE06": "Sc +1.90 e and 8.9 Å³; N -1.17 e and 11.0 Å³; N -1.18 e and 11.3 Å³", "elastic_dipole_eV": {"HSE06": [28.4, 17.8, 15.3, 1.0, -3.6, -1.8], "DD-r²SCAN": [29.5, 18.5, 16.2, 1.1, -3.6, -1.9], "r²SCAN": [27.9, 17.3, 15.3, 1.0, -3.5, -1.8]}, "relaxation_volume_Å3": {"HSE06": 16.5, "DD-r²SCAN": 16.4, "r²SCAN": 16.5}, "relaxation_volume_with_the_Fermi_level_at_the_conduction_band_Å3": {"HSE06": 10.3, "DD-r²SCAN": 10.4, "r²SCAN": 10.8}, "slopes_of_the_formation_energy": {"meV_per_%_of_biaxial_strain": {"(0 0 1)": {"HSE06": -388, "DD-r²SCAN": -402, "r²SCAN": -381}}, "meV_per_%_of_strain_under_uniaxial_stress": {"[1 0 0]": {"HSE06": -202, "DD-r²SCAN": -208, "r²SCAN": -199}, "[1 1 0]": {"HSE06": -76, "DD-r²SCAN": -77, "r²SCAN": -73}, "[0 1 0]": {"HSE06": -118, "DD-r²SCAN": -120, "r²SCAN": -114}}}}], "levels": [{"transition": "(+1/0)", "above_the_valence_band_eV": {"HSE06": 1.39, "DD-r²SCAN": 1.63, "r²SCAN": 0.87}, "growth_of_its_distance_from_the_valence_band_meV_per_GPa": {"HSE06": -9, "DD-r²SCAN": -9, "r²SCAN": -10}, "growth_of_its_distance_from_the_conduction_band_meV_per_GPa": {"HSE06": 48, "DD-r²SCAN": 47, "r²SCAN": 45}}, {"transition": "(0/-1)", "above_the_valence_band_eV": {"HSE06": 2.39, "DD-r²SCAN": 2.67, "r²SCAN": 1.86}, "growth_of_its_distance_from_the_valence_band_meV_per_GPa": {"HSE06": 4, "DD-r²SCAN": 4, "r²SCAN": 3}, "growth_of_its_distance_from_the_conduction_band_meV_per_GPa": {"HSE06": 34, "DD-r²SCAN": 33, "r²SCAN": 33}}], "agreement_of_the_methods": "Each of the defect's volumes and slopes has 3 methods. Of the 20 that aren't close to zero, they agree on every sign, and their range is a median 4% of the largest size. They agree on the order of the charges' volumes.", "series_in_HSE06": {"hydrostatic_pressure": {"volume_change_%": [-1.5, 0.0, 1.5], "pressure_GPa": [3.09, 0.0, -2.88], "band_gap_eV": [3.341, 3.225, 3.11], "charge_+1": {"change_in_formation_energy_meV": [327, 0, -317], "the_same_at_the_conduction_band_meV": [443, 0, -432], "mean_distance_from_Sc_to_its_4_nearest_N_Å": [2.047, 2.055, 2.064], "mean_distance_from_N_to_its_1_nearest_N_Å": [1.248, 1.249, 1.251]}, "charge_0": {"change_in_formation_energy_meV": [298, 0, -291], "mean_distance_from_Sc_to_its_5_nearest_N_Å": [2.071, 2.079, 2.087], "mean_distance_from_N_to_its_1_nearest_N_Å": [1.333, 1.333, 1.333]}, "charge_-1": {"change_in_formation_energy_meV": [312, 0, -304], "mean_distance_from_Sc_to_its_5_nearest_N_Å": [2.064, 2.073, 2.081], "mean_distance_from_N_to_its_1_nearest_N_Å": [1.431, 1.433, 1.435]}, "(+1/0)_above_the_valence_band_eV": [1.365, 1.394, 1.42], "(0/-1)_above_the_valence_band_eV": [2.399, 2.385, 2.373]}, "biaxial_strain_on_(0 0 1)": {"strain_%": [-2.0, -1.0, 0.0, 1.0, 2.0], "stress_GPa": [-9.77, -4.71, 0.0, 4.37, 8.4], "volume_change_per_unit_strain": 1.52, "band_gap_eV": [3.321, 3.282, 3.225, 3.094, 2.944], "rise_of_the_valence_top_beyond_its_mean_slope_meV": [15, 4, 0, 62, 137], "charge_+1": {"change_in_formation_energy_meV": [977, 484, 0, -414, -808], "the_same_at_the_conduction_band_meV": [1073, 541, 0, -545, -1089], "mean_distance_from_Sc_to_its_4_nearest_N_Å": [2.027, 2.041, 2.055, 2.07, 2.084], "mean_distance_from_N_to_its_1_nearest_N_Å": [1.246, 1.248, 1.249, 1.251, 1.252]}, "charge_0": {"change_in_formation_energy_meV": [766, 383, 0, -380, -757], "mean_distance_from_Sc_to_its_5_nearest_N_Å": [2.057, 2.068, 2.079, 2.09, 2.102], "mean_distance_from_N_to_its_1_nearest_N_Å": [1.328, 1.331, 1.333, 1.335, 1.337]}, "charge_-1": {"change_in_formation_energy_meV": [576, 381, 0, -452, -918], "mean_distance_from_Sc_to_its_5_nearest_N_Å": [2.052, 2.063, 2.073, 2.082, 2.092], "mean_distance_from_N_to_its_1_nearest_N_Å": [1.412, 1.436, 1.433, 1.432, 1.431]}, "(+1/0)_above_the_valence_band_eV": [1.183, 1.292, 1.394, 1.427, 1.445], "(0/-1)_above_the_valence_band_eV": [2.194, 2.384, 2.385, 2.313, 2.224]}, "uniaxial_stress_along_[1 0 0]_unless_another_is_named": {"strain_%": [-1.0, 0.0, 1.0], "stress_GPa": [-3.15, 0.0, 3.02], "volume_change_per_unit_strain": 0.52, "band_gap_eV": [3.206, 3.225, 3.166], "rise_of_the_valence_top_beyond_its_mean_slope_meV": [39, 0, 36], "charge_+1": {"direction": ["[1 1 0]", null, "[1 0 0]"], "change_in_formation_energy_meV": [139, 0, -159], "the_same_at_the_conduction_band_meV": [120, 0, -218], "mean_distance_from_Sc_to_its_4_nearest_N_Å": [2.051, 2.055, 2.061], "mean_distance_from_N_to_its_1_nearest_N_Å": [1.248, 1.249, 1.249]}, "charge_0": {"direction": ["[1 1 0]", null, "[0 1 0]"], "change_in_formation_energy_meV": [57, 0, -167], "mean_distance_from_Sc_to_its_5_nearest_N_Å": [2.075, 2.079, 2.083], "mean_distance_from_N_to_its_1_nearest_N_Å": [1.33, 1.333, 1.333]}, "charge_-1": {"direction": ["[1 1 0]", null, "[1 0 0]"], "change_in_formation_energy_meV": [34, 0, -240], "mean_distance_from_Sc_to_its_5_nearest_N_Å": [2.069, 2.073, 2.077], "mean_distance_from_N_to_its_1_nearest_N_Å": [1.434, 1.433, 1.431]}, "(+1/0)_above_the_valence_band_eV": [1.312, 1.394, 1.385], "(0/-1)_above_the_valence_band_eV": [2.363, 2.385, 2.313]}}, "run_times": ["HSE06 relaxation and search for lower states of the perfect supercell, in the DFT code (300 atoms): 44 s on one H100.", "HSE06 relaxation and search for lower states, in the DFT code, 4 runs (301 atoms): 51 to 59 s each on one H100.", "HSE06 relaxations and searches for lower states under strain of the perfect supercell, in the DFT code, 5 runs (300 atoms): 83 to 145 s each on one H200.", "HSE06 relaxations and searches for lower states under strain, in the DFT code, 3 runs (301 atoms): 306 to 350 s each on one H100.", "DD-r²SCAN relaxation and search for lower states of the perfect supercell, in the DFT code (300 atoms): 58 s on one H200.", "DD-r²SCAN relaxation and search for lower states, in the DFT code, 3 runs (301 atoms): 65 to 79 s each on one H100.", "r²SCAN relaxation and search for lower states of the perfect supercell, in the DFT code (300 atoms): 103 s on 32 vCPUs (AMD EPYC).", "r²SCAN relaxation and search for lower states, in the DFT code, 3 runs (301 atoms): 244 to 330 s each on 32 vCPUs (AMD EPYC 9755, Intel Xeon 6975P-C)."]}